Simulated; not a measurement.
{"series": "Thermal ALD from Cu(dmap)2 and AlH3(N(CH3)3)", "what_changes": "the film or its face", "about": "These values are gathered from the members' own records, and the series may have further members that aren't given here. A pair of members is compared in the methods that have both. The methods disagree on it if two put it in opposite orders, each by more than any stated margin, and it's otherwise too close to tell if one is within that margin. Signs are counted likewise. A percentage is null where the mean size is within the margin. Agreement between methods doesn't show that they're right.", "quantities": [{"quantity": "the lowest temperature at which the precursor by itself goes on depositing its metal, or a carbide, nitride, oxide or phosphide of it, in K", "methods_and_checks": ["Our own mean-field simulations of thermal ALD on one face of the film, every 25 °C from 50 to 650 °C, with rate constants from plane-wave DFT: rev-vdW-DF2's structures and vibrations, and each functional's single points. Doses are 10 Pa of the precursor for 2 s and 100 Pa of each co-reactant for 10 s. optB88-vdW is close kin to rev-vdW-DF2, and RPBE has no dispersion, which can give a molecule a false barrier to landing. The model has only the film's own surface and buries free carbon only where a quantity says so, so it can miss the decomposition that ends a real window. It assumes that by-products never return, so that an uphill cycle can run, that a dose of Si or B limits itself, and that just one layer of a compound film can react in a cycle, and mixes freely. It also assumes that H and a co-reactant's own species don't crowd the precursor's, though in DFT's layers they do. Many windows rest on that, so a note gives rev-vdW-DF2's value with shared crowding where it differs. Each cycle has its own list of steps, whose choice can change a carbon-bearing precursor's growth hundreds of times, and decide whether there is any. A full layer can jam, since a step's products need their whole size in it, which can give a false lack of growth. Growth can be very sensitive to those sizes: making one residue 7% smaller cut one cycle's a hundredfold, and giving fragments that differ only in H their own sizes, in place of one, moved some onsets by over 200 K, in several functionals alike. Growth counts as the film's where it's near its composition, the precursor doesn't go on depositing with its residues, and no one foreign solid stays favoured, with over one atom a nm² of its foreign elements on the face, through all the doses (in unlimited growth, the precursor's) of the last cycle, or of most of the last ones where they swing. One usually is after some dose, so a real film may be impure. Growth doesn't count as self-limited where a longer dose of the precursor, or of a co-reactant with Al or Zn, was found to raise the deposit steeply, to several layers. All four functionals put every checked deposition from a halide, a carbonyl or RuO4 too far uphill, by about half of its enthalpy's mean size, so a lack of growth, or etching, may be false even where they agree. This model missed our pass mark against published processes (70% of each outcome right, and temperatures within 50 K, better than guessing their median and 75% in order). So did an earlier version, whose cases guided its changes. It ran at its own doses, on flat faces, and is fitted to no case, but wasn't built blind to any. Growth counted, self-limited or not, at any temperature that the paper tried, unless one foreign solid stayed favoured. The figures are rev-vdW-DF2's. Its new cases are too few for a pass. Of 6 processes that grew the metal, it grew it in 3, but all of those are just old cases with one more dose. In 6 that grew an oxide or a nitride, it grew no metal, but nothing else either. For 7 precursors, its temperatures of decomposition were a mean 219 K from the published ones (42% of the absolute temperature; +162 K with its sign), or 120 K (23%; +40 K) if their carbon can become graphite, against 85 K for guessing their median. Many of the published ones are only upper bounds, and one is disputed. On the old cases, which are no test of the changes, it grew the metal in 19 of the 24 that did (RPBE in 4, and rev-vdW-DF2 in 2 if every adsorbate crowds every other), and wrongly in 3 of the 11 that didn't. It was off by 78 K (16%; +58 K) in 18 lowest reported temperatures of growth, against 47 K for guessing, and by 267 K (50%; +255 K) in 8 of decomposition, or 126 K (24%; +37 K) with graphite, against 86 K. Temperatures outside 50 to 650 °C count as those ends, and without graphite 9 of the 15 precursors didn't decompose below 650 °C. Most of the processes that grew the metal burn the ligands of Ru, Rh or Ir, and none confirms the model's growth from a chloride, or of a silicide or an aluminide. The model also missed our pass mark on published processes for Co, Cu, Ni, Pt, W and four nitrides, with no silicide or aluminide among them. They were listed beforehand, but the model was then changed after runs on closely related cycles, and a few weren't calculated. In rev-vdW-DF2 it grew the metal in 13 of 15 that did (7 if every adsorbate crowds every other, and 4 in RPBE), though two of those were only a Cu precursor's own decomposition. The count stayed at 13 until more of nitrogen's steps were added, which made it 14, but that came after these results had been seen, so the gain is no test. It grew the metal in just 2 of 12 more that had been set aside as poorer tests. It grew a conducting nitride in 2 of 10 that did, and only from 450 °C. Of 28 that gave an oxide, another nitride or nothing, it wrongly grew the conductor in 11 (4 with that crowding), and nothing in 14. With O₂ or O₃ as the only co-reactant, all 12 processes of Co, Cu, Ni and W really gave oxides, but it gave the metal in 7. It was off by a mean 122 K (23% of the absolute temperature; +89 K with its sign) in 11 lowest reported temperatures of growth, most of all on the nitrides, against 79 K for guessing their median. In 11 temperatures of decomposition, many only bounds and none on Cu or Ni, it was off by 264 K (51%; +264 K), or 135 K (26%; +84 K) with graphite, against 66 K. Those figures count as 650 °C the 2 that didn't grow below that, and the 7 that didn't decompose (1 with graphite)."], "members": [{"member": "Cu(111)", "note": "No temperature can be given in RPBE. Perhaps lower in rev-vdW-DF2, r²SCAN+rVV10 and optB88-vdW. Published ALD with this precursor runs at 80 to 175 °C, so any deposition by itself there, and the unlimited growth that follows from it, are probably false. As the precursor lands, a ligand already lets go of much of its hold on the metal, so its binding includes that, and its first barriers aren't those of the whole molecule. Whether a search finds such a form is partly chance, and can make similar precursors' binding differ by over 2 eV. The precursor's carbon has no sink in the model's main runs, so any that stays shuts the face, and limits the growth by assumption. A lack of deposition by the precursor alone, or a window's upper end, is therefore no sign that it's stable. In the other limit, if its carbon can also become graphite with no barrier, which may be too easy, the precursor alone first goes on depositing at 50 °C in rev-vdW-DF2. Only bare C atoms and chains become graphite, so any other fragments can jam the face, and delay that by over 100 K.", "rev-vdW-DF2": 323.0, "r²SCAN+rVV10": 323.0, "optB88-vdW": 323.0}, {"member": "η₂-CuAl(001)", "note": "With shared crowding, 548 K. Any metal from the precursor by itself grows at this compound face's rates, though it would soon cover the face, so such growth may be false. As the precursor lands, a ligand already lets go of much of its hold on the metal, so its binding includes that, and its first barriers aren't those of the whole molecule. Whether a search finds such a form is partly chance, and can make similar precursors' binding differ by over 2 eV. The precursor's carbon has no sink in the model's main runs, so any that stays shuts the face, and limits the growth by assumption. A lack of deposition by the precursor alone, or a window's upper end, is therefore no sign that it's stable. In the other limit, if its carbon can also become graphite with no barrier, which may be too easy, the precursor alone first goes on depositing at 175 °C in rev-vdW-DF2. Only bare C atoms and chains become graphite, so any other fragments can jam the face, and delay that by over 100 K. Near or below the simulated amounts of O*, DFT's layers rebuild the face or react, so their saturation is unsure, and a real face may go on reacting.", "rev-vdW-DF2": 448.0, "r²SCAN+rVV10": 473.0, "optB88-vdW": 473.0, "RPBE": 473.0}, {"member": "θ-CuAl₂(001)", "note": "No temperature can be given in rev-vdW-DF2, r²SCAN+rVV10, optB88-vdW and RPBE. As the precursor lands, a ligand already lets go of much of its hold on the metal, so its binding includes that, and its first barriers aren't those of the whole molecule. Whether a search finds such a form is partly chance, and can make similar precursors' binding differ by over 2 eV. The precursor's carbon has no sink in the model's main runs, so any that stays shuts the face, and limits the growth by assumption. A lack of deposition by the precursor alone, or a window's upper end, is therefore no sign that it's stable. In the other limit, if its carbon can also become graphite with no barrier, which may be too easy, the precursor alone still stops up to 650 °C in rev-vdW-DF2. Other residues, or fragments that don't reach bare C, can still shut the face, so that is no sign of stability either. Near or below the simulated amounts of dmap* and O*, DFT's layers rebuild the face or react, so their saturation is unsure, and a real face may go on reacting."}, {"member": "θ-CuAl₂(101)", "note": "No temperature can be given in rev-vdW-DF2, r²SCAN+rVV10, optB88-vdW and RPBE. As the precursor lands, a ligand already lets go of much of its hold on the metal, so its binding includes that, and its first barriers aren't those of the whole molecule. Whether a search finds such a form is partly chance, and can make similar precursors' binding differ by over 2 eV. The precursor's carbon has no sink in the model's main runs, so any that stays shuts the face, and limits the growth by assumption. A lack of deposition by the precursor alone, or a window's upper end, is therefore no sign that it's stable. In the other limit, if its carbon can also become graphite with no barrier, which may be too easy, the precursor alone still stops up to 650 °C in rev-vdW-DF2. Other residues, or fragments that don't reach bare C, can still shut the face, so that is no sign of stability either. Near or below the simulated amounts of Cu*, dmap* and O*, DFT's layers rebuild the face or react, so their saturation is unsure, and a real face may go on reacting."}], "agreement": {"margin": 25.0, "all methods but RPBE": {"on_each_member's_sign": {"agree": 2, "disagree": 0}, "on_each_pair's_order": {"agree": 1, "disagree": 0}}, "all methods": {"on_each_member's_sign": {"agree": 2, "disagree": 0}, "on_each_pair's_order": {"agree": 1, "disagree": 0}}, "r²SCAN+rVV10 against rev-vdW-DF2": {"on_each_member's_sign": {"agree": 2, "disagree": 0}, "on_each_pair's_order": {"agree": 1, "disagree": 0}, "mean_difference": 12.5, "mean_absolute_difference_as_percent_of_the_mean_size": 3.2, "mean_absolute_difference_in_changes_between_members_as_percent_of_their_mean_size": 20.0}, "optB88-vdW against rev-vdW-DF2": {"on_each_member's_sign": {"agree": 2, "disagree": 0}, "on_each_pair's_order": {"agree": 1, "disagree": 0}, "mean_difference": 12.5, "mean_absolute_difference_as_percent_of_the_mean_size": 3.2, "mean_absolute_difference_in_changes_between_members_as_percent_of_their_mean_size": 20.0}}}, {"quantity": "the lowest temperature at which one dose of the precursor by itself leaves a C atom a nm² in broken ligands, in K", "methods_and_checks": ["Our own mean-field simulations of thermal ALD on one face of the film, every 25 °C from 50 to 650 °C, with rate constants from plane-wave DFT: rev-vdW-DF2's structures and vibrations, and each functional's single points. Doses are 10 Pa of the precursor for 2 s and 100 Pa of each co-reactant for 10 s. optB88-vdW is close kin to rev-vdW-DF2, and RPBE has no dispersion, which can give a molecule a false barrier to landing. The model has only the film's own surface and buries free carbon only where a quantity says so, so it can miss the decomposition that ends a real window. It assumes that by-products never return, so that an uphill cycle can run, that a dose of Si or B limits itself, and that just one layer of a compound film can react in a cycle, and mixes freely. It also assumes that H and a co-reactant's own species don't crowd the precursor's, though in DFT's layers they do. Many windows rest on that, so a note gives rev-vdW-DF2's value with shared crowding where it differs. Each cycle has its own list of steps, whose choice can change a carbon-bearing precursor's growth hundreds of times, and decide whether there is any. A full layer can jam, since a step's products need their whole size in it, which can give a false lack of growth. Growth can be very sensitive to those sizes: making one residue 7% smaller cut one cycle's a hundredfold, and giving fragments that differ only in H their own sizes, in place of one, moved some onsets by over 200 K, in several functionals alike. Growth counts as the film's where it's near its composition, the precursor doesn't go on depositing with its residues, and no one foreign solid stays favoured, with over one atom a nm² of its foreign elements on the face, through all the doses (in unlimited growth, the precursor's) of the last cycle, or of most of the last ones where they swing. One usually is after some dose, so a real film may be impure. Growth doesn't count as self-limited where a longer dose of the precursor, or of a co-reactant with Al or Zn, was found to raise the deposit steeply, to several layers. All four functionals put every checked deposition from a halide, a carbonyl or RuO4 too far uphill, by about half of its enthalpy's mean size, so a lack of growth, or etching, may be false even where they agree. This model missed our pass mark against published processes (70% of each outcome right, and temperatures within 50 K, better than guessing their median and 75% in order). So did an earlier version, whose cases guided its changes. It ran at its own doses, on flat faces, and is fitted to no case, but wasn't built blind to any. Growth counted, self-limited or not, at any temperature that the paper tried, unless one foreign solid stayed favoured. The figures are rev-vdW-DF2's. Its new cases are too few for a pass. Of 6 processes that grew the metal, it grew it in 3, but all of those are just old cases with one more dose. In 6 that grew an oxide or a nitride, it grew no metal, but nothing else either. For 7 precursors, its temperatures of decomposition were a mean 219 K from the published ones (42% of the absolute temperature; +162 K with its sign), or 120 K (23%; +40 K) if their carbon can become graphite, against 85 K for guessing their median. Many of the published ones are only upper bounds, and one is disputed. On the old cases, which are no test of the changes, it grew the metal in 19 of the 24 that did (RPBE in 4, and rev-vdW-DF2 in 2 if every adsorbate crowds every other), and wrongly in 3 of the 11 that didn't. It was off by 78 K (16%; +58 K) in 18 lowest reported temperatures of growth, against 47 K for guessing, and by 267 K (50%; +255 K) in 8 of decomposition, or 126 K (24%; +37 K) with graphite, against 86 K. Temperatures outside 50 to 650 °C count as those ends, and without graphite 9 of the 15 precursors didn't decompose below 650 °C. Most of the processes that grew the metal burn the ligands of Ru, Rh or Ir, and none confirms the model's growth from a chloride, or of a silicide or an aluminide. The model also missed our pass mark on published processes for Co, Cu, Ni, Pt, W and four nitrides, with no silicide or aluminide among them. They were listed beforehand, but the model was then changed after runs on closely related cycles, and a few weren't calculated. In rev-vdW-DF2 it grew the metal in 13 of 15 that did (7 if every adsorbate crowds every other, and 4 in RPBE), though two of those were only a Cu precursor's own decomposition. The count stayed at 13 until more of nitrogen's steps were added, which made it 14, but that came after these results had been seen, so the gain is no test. It grew the metal in just 2 of 12 more that had been set aside as poorer tests. It grew a conducting nitride in 2 of 10 that did, and only from 450 °C. Of 28 that gave an oxide, another nitride or nothing, it wrongly grew the conductor in 11 (4 with that crowding), and nothing in 14. With O₂ or O₃ as the only co-reactant, all 12 processes of Co, Cu, Ni and W really gave oxides, but it gave the metal in 7. It was off by a mean 122 K (23% of the absolute temperature; +89 K with its sign) in 11 lowest reported temperatures of growth, most of all on the nitrides, against 79 K for guessing their median. In 11 temperatures of decomposition, many only bounds and none on Cu or Ni, it was off by 264 K (51%; +264 K), or 135 K (26%; +84 K) with graphite, against 66 K. Those figures count as 650 °C the 2 that didn't grow below that, and the 7 that didn't decompose (1 with graphite)."], "members": [{"member": "Cu(111)", "note": "None up to 923 K in rev-vdW-DF2, optB88-vdW and RPBE. Published ALD with this precursor runs at 80 to 175 °C, so any deposition by itself there, and the unlimited growth that follows from it, are probably false. As the precursor lands, a ligand already lets go of much of its hold on the metal, so its binding includes that, and its first barriers aren't those of the whole molecule. Whether a search finds such a form is partly chance, and can make similar precursors' binding differ by over 2 eV. The precursor's carbon has no sink in the model's main runs, so any that stays shuts the face, and limits the growth by assumption. A lack of deposition by the precursor alone, or a window's upper end, is therefore no sign that it's stable. In the other limit, if its carbon can also become graphite with no barrier, which may be too easy, the precursor alone first goes on depositing at 50 °C in rev-vdW-DF2. Only bare C atoms and chains become graphite, so any other fragments can jam the face, and delay that by over 100 K.", "r²SCAN+rVV10": 698.0}, {"member": "η₂-CuAl(001)", "note": "None up to 923 K in RPBE. With shared crowding, 573 K. Any metal from the precursor by itself grows at this compound face's rates, though it would soon cover the face, so such growth may be false. As the precursor lands, a ligand already lets go of much of its hold on the metal, so its binding includes that, and its first barriers aren't those of the whole molecule. Whether a search finds such a form is partly chance, and can make similar precursors' binding differ by over 2 eV. The precursor's carbon has no sink in the model's main runs, so any that stays shuts the face, and limits the growth by assumption. A lack of deposition by the precursor alone, or a window's upper end, is therefore no sign that it's stable. In the other limit, if its carbon can also become graphite with no barrier, which may be too easy, the precursor alone first goes on depositing at 175 °C in rev-vdW-DF2. Only bare C atoms and chains become graphite, so any other fragments can jam the face, and delay that by over 100 K. Near or below the simulated amounts of O*, DFT's layers rebuild the face or react, so their saturation is unsure, and a real face may go on reacting.", "rev-vdW-DF2": 523.0, "r²SCAN+rVV10": 523.0, "optB88-vdW": 523.0}, {"member": "θ-CuAl₂(001)", "note": "Perhaps lower in RPBE. With shared crowding, 398 K. As the precursor lands, a ligand already lets go of much of its hold on the metal, so its binding includes that, and its first barriers aren't those of the whole molecule. Whether a search finds such a form is partly chance, and can make similar precursors' binding differ by over 2 eV. The precursor's carbon has no sink in the model's main runs, so any that stays shuts the face, and limits the growth by assumption. A lack of deposition by the precursor alone, or a window's upper end, is therefore no sign that it's stable. In the other limit, if its carbon can also become graphite with no barrier, which may be too easy, the precursor alone still stops up to 650 °C in rev-vdW-DF2. Other residues, or fragments that don't reach bare C, can still shut the face, so that is no sign of stability either. Near or below the simulated amounts of dmap* and O*, DFT's layers rebuild the face or react, so their saturation is unsure, and a real face may go on reacting.", "rev-vdW-DF2": 423.0, "r²SCAN+rVV10": 423.0, "optB88-vdW": 448.0, "RPBE": 323.0}, {"member": "θ-CuAl₂(101)", "note": "None up to 923 K in RPBE. With shared crowding, none. As the precursor lands, a ligand already lets go of much of its hold on the metal, so its binding includes that, and its first barriers aren't those of the whole molecule. Whether a search finds such a form is partly chance, and can make similar precursors' binding differ by over 2 eV. The precursor's carbon has no sink in the model's main runs, so any that stays shuts the face, and limits the growth by assumption. A lack of deposition by the precursor alone, or a window's upper end, is therefore no sign that it's stable. In the other limit, if its carbon can also become graphite with no barrier, which may be too easy, the precursor alone still stops up to 650 °C in rev-vdW-DF2. Other residues, or fragments that don't reach bare C, can still shut the face, so that is no sign of stability either. Near or below the simulated amounts of Cu*, dmap* and O*, DFT's layers rebuild the face or react, so their saturation is unsure, and a real face may go on reacting.", "rev-vdW-DF2": 423.0, "r²SCAN+rVV10": 423.0, "optB88-vdW": 398.0}], "agreement": {"margin": 25.0, "all methods but RPBE": {"on_each_member's_sign": {"agree": 3, "disagree": 0}, "on_each_pair's_order": {"agree": 2, "disagree": 0, "too_close_to_tell": 1}}, "all methods": {"on_each_member's_sign": {"agree": 3, "disagree": 0}, "on_each_pair's_order": {"agree": 2, "disagree": 0, "too_close_to_tell": 1}}, "rev-vdW-DF2 against r²SCAN+rVV10": {"on_each_member's_sign": {"agree": 3, "disagree": 0}, "on_each_pair's_order": {"agree": 2, "disagree": 0, "too_close_to_tell": 1}, "mean_difference": 0.0, "mean_absolute_difference_as_percent_of_the_mean_size": 0.0, "mean_absolute_difference_in_changes_between_members_as_percent_of_their_mean_size": 0.0}, "optB88-vdW against r²SCAN+rVV10": {"on_each_member's_sign": {"agree": 3, "disagree": 0}, "on_each_pair's_order": {"agree": 2, "disagree": 0, "too_close_to_tell": 1}, "mean_difference": 0.0, "mean_absolute_difference_as_percent_of_the_mean_size": 3.7, "mean_absolute_difference_in_changes_between_members_as_percent_of_their_mean_size": 50.0}}}, {"quantity": "the lowest temperature at which the precursor by itself goes on depositing if its carbon can also become graphite with no barrier, in K", "methods_and_checks": ["Our own mean-field simulations of thermal ALD on one face of the film, every 25 °C from 50 to 650 °C, with rate constants from plane-wave DFT: rev-vdW-DF2's structures and vibrations, and each functional's single points. Doses are 10 Pa of the precursor for 2 s and 100 Pa of each co-reactant for 10 s. optB88-vdW is close kin to rev-vdW-DF2, and RPBE has no dispersion, which can give a molecule a false barrier to landing. The model has only the film's own surface and buries free carbon only where a quantity says so, so it can miss the decomposition that ends a real window. It assumes that by-products never return, so that an uphill cycle can run, that a dose of Si or B limits itself, and that just one layer of a compound film can react in a cycle, and mixes freely. It also assumes that H and a co-reactant's own species don't crowd the precursor's, though in DFT's layers they do. Many windows rest on that, so a note gives rev-vdW-DF2's value with shared crowding where it differs. Each cycle has its own list of steps, whose choice can change a carbon-bearing precursor's growth hundreds of times, and decide whether there is any. A full layer can jam, since a step's products need their whole size in it, which can give a false lack of growth. Growth can be very sensitive to those sizes: making one residue 7% smaller cut one cycle's a hundredfold, and giving fragments that differ only in H their own sizes, in place of one, moved some onsets by over 200 K, in several functionals alike. Growth counts as the film's where it's near its composition, the precursor doesn't go on depositing with its residues, and no one foreign solid stays favoured, with over one atom a nm² of its foreign elements on the face, through all the doses (in unlimited growth, the precursor's) of the last cycle, or of most of the last ones where they swing. One usually is after some dose, so a real film may be impure. Growth doesn't count as self-limited where a longer dose of the precursor, or of a co-reactant with Al or Zn, was found to raise the deposit steeply, to several layers. All four functionals put every checked deposition from a halide, a carbonyl or RuO4 too far uphill, by about half of its enthalpy's mean size, so a lack of growth, or etching, may be false even where they agree. This model missed our pass mark against published processes (70% of each outcome right, and temperatures within 50 K, better than guessing their median and 75% in order). So did an earlier version, whose cases guided its changes. It ran at its own doses, on flat faces, and is fitted to no case, but wasn't built blind to any. Growth counted, self-limited or not, at any temperature that the paper tried, unless one foreign solid stayed favoured. The figures are rev-vdW-DF2's. Its new cases are too few for a pass. Of 6 processes that grew the metal, it grew it in 3, but all of those are just old cases with one more dose. In 6 that grew an oxide or a nitride, it grew no metal, but nothing else either. For 7 precursors, its temperatures of decomposition were a mean 219 K from the published ones (42% of the absolute temperature; +162 K with its sign), or 120 K (23%; +40 K) if their carbon can become graphite, against 85 K for guessing their median. Many of the published ones are only upper bounds, and one is disputed. On the old cases, which are no test of the changes, it grew the metal in 19 of the 24 that did (RPBE in 4, and rev-vdW-DF2 in 2 if every adsorbate crowds every other), and wrongly in 3 of the 11 that didn't. It was off by 78 K (16%; +58 K) in 18 lowest reported temperatures of growth, against 47 K for guessing, and by 267 K (50%; +255 K) in 8 of decomposition, or 126 K (24%; +37 K) with graphite, against 86 K. Temperatures outside 50 to 650 °C count as those ends, and without graphite 9 of the 15 precursors didn't decompose below 650 °C. Most of the processes that grew the metal burn the ligands of Ru, Rh or Ir, and none confirms the model's growth from a chloride, or of a silicide or an aluminide. The model also missed our pass mark on published processes for Co, Cu, Ni, Pt, W and four nitrides, with no silicide or aluminide among them. They were listed beforehand, but the model was then changed after runs on closely related cycles, and a few weren't calculated. In rev-vdW-DF2 it grew the metal in 13 of 15 that did (7 if every adsorbate crowds every other, and 4 in RPBE), though two of those were only a Cu precursor's own decomposition. The count stayed at 13 until more of nitrogen's steps were added, which made it 14, but that came after these results had been seen, so the gain is no test. It grew the metal in just 2 of 12 more that had been set aside as poorer tests. It grew a conducting nitride in 2 of 10 that did, and only from 450 °C. Of 28 that gave an oxide, another nitride or nothing, it wrongly grew the conductor in 11 (4 with that crowding), and nothing in 14. With O₂ or O₃ as the only co-reactant, all 12 processes of Co, Cu, Ni and W really gave oxides, but it gave the metal in 7. It was off by a mean 122 K (23% of the absolute temperature; +89 K with its sign) in 11 lowest reported temperatures of growth, most of all on the nitrides, against 79 K for guessing their median. In 11 temperatures of decomposition, many only bounds and none on Cu or Ni, it was off by 264 K (51%; +264 K), or 135 K (26%; +84 K) with graphite, against 66 K. Those figures count as 650 °C the 2 that didn't grow below that, and the 7 that didn't decompose (1 with graphite)."], "members": [{"member": "Cu(111)", "note": "No temperature can be given in RPBE. Perhaps lower in rev-vdW-DF2, r²SCAN+rVV10 and optB88-vdW. Published ALD with this precursor runs at 80 to 175 °C, so any deposition by itself there, and the unlimited growth that follows from it, are probably false. As the precursor lands, a ligand already lets go of much of its hold on the metal, so its binding includes that, and its first barriers aren't those of the whole molecule. Whether a search finds such a form is partly chance, and can make similar precursors' binding differ by over 2 eV. The precursor's carbon has no sink in the model's main runs, so any that stays shuts the face, and limits the growth by assumption. A lack of deposition by the precursor alone, or a window's upper end, is therefore no sign that it's stable. In the other limit, if its carbon can also become graphite with no barrier, which may be too easy, the precursor alone first goes on depositing at 50 °C in rev-vdW-DF2. Only bare C atoms and chains become graphite, so any other fragments can jam the face, and delay that by over 100 K.", "rev-vdW-DF2": 323.0, "r²SCAN+rVV10": 323.0, "optB88-vdW": 323.0}, {"member": "η₂-CuAl(001)", "note": "With shared crowding, 548 K. Any metal from the precursor by itself grows at this compound face's rates, though it would soon cover the face, so such growth may be false. As the precursor lands, a ligand already lets go of much of its hold on the metal, so its binding includes that, and its first barriers aren't those of the whole molecule. Whether a search finds such a form is partly chance, and can make similar precursors' binding differ by over 2 eV. The precursor's carbon has no sink in the model's main runs, so any that stays shuts the face, and limits the growth by assumption. A lack of deposition by the precursor alone, or a window's upper end, is therefore no sign that it's stable. In the other limit, if its carbon can also become graphite with no barrier, which may be too easy, the precursor alone first goes on depositing at 175 °C in rev-vdW-DF2. Only bare C atoms and chains become graphite, so any other fragments can jam the face, and delay that by over 100 K. Near or below the simulated amounts of O*, DFT's layers rebuild the face or react, so their saturation is unsure, and a real face may go on reacting.", "rev-vdW-DF2": 448.0, "r²SCAN+rVV10": 473.0, "optB88-vdW": 473.0, "RPBE": 473.0}, {"member": "θ-CuAl₂(001)", "note": "No temperature can be given in rev-vdW-DF2, r²SCAN+rVV10, optB88-vdW and RPBE. As the precursor lands, a ligand already lets go of much of its hold on the metal, so its binding includes that, and its first barriers aren't those of the whole molecule. Whether a search finds such a form is partly chance, and can make similar precursors' binding differ by over 2 eV. The precursor's carbon has no sink in the model's main runs, so any that stays shuts the face, and limits the growth by assumption. A lack of deposition by the precursor alone, or a window's upper end, is therefore no sign that it's stable. In the other limit, if its carbon can also become graphite with no barrier, which may be too easy, the precursor alone still stops up to 650 °C in rev-vdW-DF2. Other residues, or fragments that don't reach bare C, can still shut the face, so that is no sign of stability either. Near or below the simulated amounts of dmap* and O*, DFT's layers rebuild the face or react, so their saturation is unsure, and a real face may go on reacting."}, {"member": "θ-CuAl₂(101)", "note": "No temperature can be given in rev-vdW-DF2, r²SCAN+rVV10, optB88-vdW and RPBE. As the precursor lands, a ligand already lets go of much of its hold on the metal, so its binding includes that, and its first barriers aren't those of the whole molecule. Whether a search finds such a form is partly chance, and can make similar precursors' binding differ by over 2 eV. The precursor's carbon has no sink in the model's main runs, so any that stays shuts the face, and limits the growth by assumption. A lack of deposition by the precursor alone, or a window's upper end, is therefore no sign that it's stable. In the other limit, if its carbon can also become graphite with no barrier, which may be too easy, the precursor alone still stops up to 650 °C in rev-vdW-DF2. Other residues, or fragments that don't reach bare C, can still shut the face, so that is no sign of stability either. Near or below the simulated amounts of Cu*, dmap* and O*, DFT's layers rebuild the face or react, so their saturation is unsure, and a real face may go on reacting."}], "agreement": {"margin": 25.0, "all methods but RPBE": {"on_each_member's_sign": {"agree": 2, "disagree": 0}, "on_each_pair's_order": {"agree": 1, "disagree": 0}}, "all methods": {"on_each_member's_sign": {"agree": 2, "disagree": 0}, "on_each_pair's_order": {"agree": 1, "disagree": 0}}, "r²SCAN+rVV10 against rev-vdW-DF2": {"on_each_member's_sign": {"agree": 2, "disagree": 0}, "on_each_pair's_order": {"agree": 1, "disagree": 0}, "mean_difference": 12.5, "mean_absolute_difference_as_percent_of_the_mean_size": 3.2, "mean_absolute_difference_in_changes_between_members_as_percent_of_their_mean_size": 20.0}, "optB88-vdW against rev-vdW-DF2": {"on_each_member's_sign": {"agree": 2, "disagree": 0}, "on_each_pair's_order": {"agree": 1, "disagree": 0}, "mean_difference": 12.5, "mean_absolute_difference_as_percent_of_the_mean_size": 3.2, "mean_absolute_difference_in_changes_between_members_as_percent_of_their_mean_size": 20.0}}}, {"quantity": "the width of the film's window of self-limited growth up to 400 °C, in K (25 for each temperature in it)", "methods_and_checks": ["Our own mean-field simulations of thermal ALD on one face of the film, every 25 °C from 50 to 650 °C, with rate constants from plane-wave DFT: rev-vdW-DF2's structures and vibrations, and each functional's single points. Doses are 10 Pa of the precursor for 2 s and 100 Pa of each co-reactant for 10 s. optB88-vdW is close kin to rev-vdW-DF2, and RPBE has no dispersion, which can give a molecule a false barrier to landing. The model has only the film's own surface and buries free carbon only where a quantity says so, so it can miss the decomposition that ends a real window. It assumes that by-products never return, so that an uphill cycle can run, that a dose of Si or B limits itself, and that just one layer of a compound film can react in a cycle, and mixes freely. It also assumes that H and a co-reactant's own species don't crowd the precursor's, though in DFT's layers they do. Many windows rest on that, so a note gives rev-vdW-DF2's value with shared crowding where it differs. Each cycle has its own list of steps, whose choice can change a carbon-bearing precursor's growth hundreds of times, and decide whether there is any. A full layer can jam, since a step's products need their whole size in it, which can give a false lack of growth. Growth can be very sensitive to those sizes: making one residue 7% smaller cut one cycle's a hundredfold, and giving fragments that differ only in H their own sizes, in place of one, moved some onsets by over 200 K, in several functionals alike. Growth counts as the film's where it's near its composition, the precursor doesn't go on depositing with its residues, and no one foreign solid stays favoured, with over one atom a nm² of its foreign elements on the face, through all the doses (in unlimited growth, the precursor's) of the last cycle, or of most of the last ones where they swing. One usually is after some dose, so a real film may be impure. Growth doesn't count as self-limited where a longer dose of the precursor, or of a co-reactant with Al or Zn, was found to raise the deposit steeply, to several layers. All four functionals put every checked deposition from a halide, a carbonyl or RuO4 too far uphill, by about half of its enthalpy's mean size, so a lack of growth, or etching, may be false even where they agree. This model missed our pass mark against published processes (70% of each outcome right, and temperatures within 50 K, better than guessing their median and 75% in order). So did an earlier version, whose cases guided its changes. It ran at its own doses, on flat faces, and is fitted to no case, but wasn't built blind to any. Growth counted, self-limited or not, at any temperature that the paper tried, unless one foreign solid stayed favoured. The figures are rev-vdW-DF2's. Its new cases are too few for a pass. Of 6 processes that grew the metal, it grew it in 3, but all of those are just old cases with one more dose. In 6 that grew an oxide or a nitride, it grew no metal, but nothing else either. For 7 precursors, its temperatures of decomposition were a mean 219 K from the published ones (42% of the absolute temperature; +162 K with its sign), or 120 K (23%; +40 K) if their carbon can become graphite, against 85 K for guessing their median. Many of the published ones are only upper bounds, and one is disputed. On the old cases, which are no test of the changes, it grew the metal in 19 of the 24 that did (RPBE in 4, and rev-vdW-DF2 in 2 if every adsorbate crowds every other), and wrongly in 3 of the 11 that didn't. It was off by 78 K (16%; +58 K) in 18 lowest reported temperatures of growth, against 47 K for guessing, and by 267 K (50%; +255 K) in 8 of decomposition, or 126 K (24%; +37 K) with graphite, against 86 K. Temperatures outside 50 to 650 °C count as those ends, and without graphite 9 of the 15 precursors didn't decompose below 650 °C. Most of the processes that grew the metal burn the ligands of Ru, Rh or Ir, and none confirms the model's growth from a chloride, or of a silicide or an aluminide. The model also missed our pass mark on published processes for Co, Cu, Ni, Pt, W and four nitrides, with no silicide or aluminide among them. They were listed beforehand, but the model was then changed after runs on closely related cycles, and a few weren't calculated. In rev-vdW-DF2 it grew the metal in 13 of 15 that did (7 if every adsorbate crowds every other, and 4 in RPBE), though two of those were only a Cu precursor's own decomposition. The count stayed at 13 until more of nitrogen's steps were added, which made it 14, but that came after these results had been seen, so the gain is no test. It grew the metal in just 2 of 12 more that had been set aside as poorer tests. It grew a conducting nitride in 2 of 10 that did, and only from 450 °C. Of 28 that gave an oxide, another nitride or nothing, it wrongly grew the conductor in 11 (4 with that crowding), and nothing in 14. With O₂ or O₃ as the only co-reactant, all 12 processes of Co, Cu, Ni and W really gave oxides, but it gave the metal in 7. It was off by a mean 122 K (23% of the absolute temperature; +89 K with its sign) in 11 lowest reported temperatures of growth, most of all on the nitrides, against 79 K for guessing their median. In 11 temperatures of decomposition, many only bounds and none on Cu or Ni, it was off by 264 K (51%; +264 K), or 135 K (26%; +84 K) with graphite, against 66 K. Those figures count as 650 °C the 2 that didn't grow below that, and the 7 that didn't decompose (1 with graphite)."], "members": [{"member": "Cu(111)", "note": "Published ALD with this precursor runs at 80 to 175 °C, so any deposition by itself there, and the unlimited growth that follows from it, are probably false. As the precursor lands, a ligand already lets go of much of its hold on the metal, so its binding includes that, and its first barriers aren't those of the whole molecule. Whether a search finds such a form is partly chance, and can make similar precursors' binding differ by over 2 eV. The precursor's carbon has no sink in the model's main runs, so any that stays shuts the face, and limits the growth by assumption. A lack of deposition by the precursor alone, or a window's upper end, is therefore no sign that it's stable. In the other limit, if its carbon can also become graphite with no barrier, which may be too easy, the precursor alone first goes on depositing at 50 °C in rev-vdW-DF2. Only bare C atoms and chains become graphite, so any other fragments can jam the face, and delay that by over 100 K.", "rev-vdW-DF2": 0.0, "r²SCAN+rVV10": 0.0, "optB88-vdW": 0.0, "RPBE": 0.0}, {"member": "η₂-CuAl(001)", "note": "Any metal from the precursor by itself grows at this compound face's rates, though it would soon cover the face, so such growth may be false. As the precursor lands, a ligand already lets go of much of its hold on the metal, so its binding includes that, and its first barriers aren't those of the whole molecule. Whether a search finds such a form is partly chance, and can make similar precursors' binding differ by over 2 eV. The precursor's carbon has no sink in the model's main runs, so any that stays shuts the face, and limits the growth by assumption. A lack of deposition by the precursor alone, or a window's upper end, is therefore no sign that it's stable. In the other limit, if its carbon can also become graphite with no barrier, which may be too easy, the precursor alone first goes on depositing at 175 °C in rev-vdW-DF2. Only bare C atoms and chains become graphite, so any other fragments can jam the face, and delay that by over 100 K. At 125 to 150 °C in RPBE the cycles don't settle, but swing, and their mean is given. Such swings need the model's uniform layer, and may not be real. In rev-vdW-DF2 at 250 to 400 °C a dose converts or removes nearly all of the main solid in the one layer within reach, so with a deeper reach it might go on. Near or below the simulated amounts of O*, DFT's layers rebuild the face or react, so their saturation is unsure, and a real face may go on reacting.", "rev-vdW-DF2": 0.0, "r²SCAN+rVV10": 0.0, "optB88-vdW": 0.0, "RPBE": 0.0}, {"member": "θ-CuAl₂(001)", "note": "As the precursor lands, a ligand already lets go of much of its hold on the metal, so its binding includes that, and its first barriers aren't those of the whole molecule. Whether a search finds such a form is partly chance, and can make similar precursors' binding differ by over 2 eV. The precursor's carbon has no sink in the model's main runs, so any that stays shuts the face, and limits the growth by assumption. A lack of deposition by the precursor alone, or a window's upper end, is therefore no sign that it's stable. In the other limit, if its carbon can also become graphite with no barrier, which may be too easy, the precursor alone still stops up to 650 °C in rev-vdW-DF2. Other residues, or fragments that don't reach bare C, can still shut the face, so that is no sign of stability either. No calculated solid limits how fast AlH3 can leave, so that volatility is assumed. At 175 °C in rev-vdW-DF2; 175 °C in optB88-vdW, where no growth is given, Cu starts to deposit within 200 more cycles, though perhaps not as the pure film. A functional was run so long at one temperature at most, so growth may start late at others too. Near or below the simulated amounts of dmap* and O*, DFT's layers rebuild the face or react, so their saturation is unsure, and a real face may go on reacting.", "rev-vdW-DF2": 0.0, "r²SCAN+rVV10": 0.0, "optB88-vdW": 0.0, "RPBE": 0.0}, {"member": "θ-CuAl₂(101)", "note": "As the precursor lands, a ligand already lets go of much of its hold on the metal, so its binding includes that, and its first barriers aren't those of the whole molecule. Whether a search finds such a form is partly chance, and can make similar precursors' binding differ by over 2 eV. The precursor's carbon has no sink in the model's main runs, so any that stays shuts the face, and limits the growth by assumption. A lack of deposition by the precursor alone, or a window's upper end, is therefore no sign that it's stable. In the other limit, if its carbon can also become graphite with no barrier, which may be too easy, the precursor alone still stops up to 650 °C in rev-vdW-DF2. Other residues, or fragments that don't reach bare C, can still shut the face, so that is no sign of stability either. No calculated solid limits how fast AlH3 can leave, so that volatility is assumed. At 125 to 150 °C in rev-vdW-DF2; 175 °C in optB88-vdW; 50 °C in RPBE the cycles don't settle, but swing, and their mean is given. Such swings need the model's uniform layer, and may not be real. Near or below the simulated amounts of Cu*, dmap* and O*, DFT's layers rebuild the face or react, so their saturation is unsure, and a real face may go on reacting.", "rev-vdW-DF2": 0.0, "r²SCAN+rVV10": 0.0, "optB88-vdW": 0.0, "RPBE": 0.0}], "agreement": {"margin": 25.0, "all methods but RPBE": {"on_each_member's_sign": {"agree": 0, "disagree": 0, "too_close_to_tell": 4}, "on_each_pair's_order": {"agree": 0, "disagree": 0, "too_close_to_tell": 6}}, "all methods": {"on_each_member's_sign": {"agree": 0, "disagree": 0, "too_close_to_tell": 4}, "on_each_pair's_order": {"agree": 0, "disagree": 0, "too_close_to_tell": 6}}, "r²SCAN+rVV10 against rev-vdW-DF2": {"on_each_member's_sign": {"agree": 0, "disagree": 0, "too_close_to_tell": 4}, "on_each_pair's_order": {"agree": 0, "disagree": 0, "too_close_to_tell": 6}, "mean_difference": 0.0, "mean_absolute_difference_as_percent_of_the_mean_size": null, "mean_absolute_difference_in_changes_between_members_as_percent_of_their_mean_size": null}, "optB88-vdW against rev-vdW-DF2": {"on_each_member's_sign": {"agree": 0, "disagree": 0, "too_close_to_tell": 4}, "on_each_pair's_order": {"agree": 0, "disagree": 0, "too_close_to_tell": 6}, "mean_difference": 0.0, "mean_absolute_difference_as_percent_of_the_mean_size": null, "mean_absolute_difference_in_changes_between_members_as_percent_of_their_mean_size": null}, "RPBE against rev-vdW-DF2": {"on_each_member's_sign": {"agree": 0, "disagree": 0, "too_close_to_tell": 4}, "on_each_pair's_order": {"agree": 0, "disagree": 0, "too_close_to_tell": 6}, "mean_difference": 0.0, "mean_absolute_difference_as_percent_of_the_mean_size": null, "mean_absolute_difference_in_changes_between_members_as_percent_of_their_mean_size": null}}}]}